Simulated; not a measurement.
{"material": "I4/mcm CuAl₂(211) on Cmcm SnSe(010)", "family": "metals on semiconductors and insulators", "design": {"substrate": "SnSe Cmcm", "film": "CuAl2", "fit": 1}, "method": "One abrupt interface between two stoichiometric slabs in vacuum, at 0 K, with the film strained to the substrate. Indices are on the axes of each space group's standard setting. Each crystal was relaxed beforehand in r²SCAN+rVV10 in VASP. The learned potential PET-MAD ranked its faces and endings, and with D3 chose the arrangement, and but for magnetic metals and some other magnets set the film's thinning and inner displacements and each slab's far face, which DFT holds as they are. r²SCAN+rVV10 in our DFT code (PAW, 480 eV, dipole correction) relaxed up to 6 Å on each side of the interface, and the same atoms of each slab alone, for up to three pairs of endings. The values are those of the pair with the highest work of separation less the cost of its two cuts, which is the potential's less what the bare slabs gain in DFT. Band edges are those of the unstrained bulk crystals in HSE06, plus any spin–orbit shift from r²SCAN in VASP, lined up by the atoms' potentials in each slab's middle, and followed to the interface along any field there.", "check_against_measurements": {"summary": "The barriers were compared with published measurements on 249 pairs, whatever face was measured and with a pair's two barriers related by its measured gap, and were 0.45 eV off for electrons and 0.53 for holes (root mean square), with the largest misses on wide gaps. Their differences between two substrates under one metal beat predicting none, though for electrons only narrowly without the gaps of over 5 eV, but those between two metals on one substrate didn't: they were 0.44 eV off against 0.38, though 70% of those measured at 0.2 eV or more had the right sign. The works were compared with those of 62 pairs, mostly from liquid drops on ceramics or glass and then raised by 28% (the median by which the solid metals' calculated surface energies exceed their liquids' measured surface tensions), and were 0.76 J/m² too high on average, most of all on nitrides, SiC and diamond, and their differences were worse than predicting none (1.04 against 0.54 J/m²). The dipole is unchecked. Where two metals' barriers were calculated to differ by 0.65 eV or more, the measured difference was typically a third of that, so a ranking of metals is the calculation's, and may not hold in real contacts. The 25 electron barriers that were calculated at 0.6 eV or less, with 1.5 eV or more for holes, were 0.5 eV too low on average. About a fifth of the library was added after this comparison: most of its magnets, ordered alloys and semimetals, every crystal of over 24 atoms, and those with Pr, Nd or a noble gas. Eleven electron barriers with those metals, seven of them Cr's, were then 0.77 eV off, or 0.43 without Cr on BN, which was 2.2 eV too low. Three more were stopped unfinished.", "properties": {"electron barrier": {"bar": "missed, with an error in a change of substrate of 0.63 eV, against a bar of 0.40 and 1.31 for predicting no change", "least_change_taken_as_resolved": "0.65 eV"}, "hole barrier": {"bar": "missed, with an error in a change of substrate of 0.80 eV, against a bar of 0.40 and 1.71 for predicting no change", "least_change_taken_as_resolved": "0.8 eV"}}, "failed": {"a barrier's change between two metals on one substrate": "an error of 0.44 eV, against a bar of 0.40 and 0.38 for predicting no change", "work of separation": "an error in a change of 1.04 J/m², against a bar of 0.45 and 0.54 for predicting no change"}}, "known_limit": "Against measurements of liquid metals on crystals with a gap, this method's works of separation did worse than predicting no change. They are those of ideal, clean faces, and can be many times the measured ones, above all on diamond, SiC and nitrides. Our DFT code often warns that a k-mesh, which is shifted off Γ, lacks the crystal's symmetry. For 107 bulk crystals with that warning, the HSE06 gaps were within 0.1 eV of VASP's. Its effect on the slabs is untested.", "warnings": ["Nothing tests how far the two crystals would react in time, or whether this interface could be grown. Other faces, endings or oxygen contents can give very different values."], "caution": "Some of these results are doubtful; see the notes after them.", "substrate": {"formula": "SnSe", "space_group": "Cmcm", "lattice_lengths_A": [4.255, 11.738, 4.228], "face": "(010)", "cells_in_the_ending": 1, "outer_planes_before_relaxing": "SnSe, SnSe at 2.8 Å", "on_the_relaxed_bare_face": "each element's outermost atom lies at a depth of 0.0 Å for Sn and 0.3 Å for Se", "hse06_gap_eV": 0.49, "r2scan_rvv10_gap_without_spin_orbit_coupling_eV": 0.32, "spin_orbit_coupling_included": true, "bare_ionisation_energy_eV": 4.44, "bare_electron_affinity_eV": 3.95}, "film": {"formula": "CuAl2", "space_group": "I4/mcm", "lattice_lengths_A": [5.99, 5.99, 4.791], "face": "(211)", "cells_in_the_ending": 1, "outer_planes_before_relaxing": "CuAl, Al₂ at 0.6 Å, CuAl at 1.1 Å, CuAl at 2.4 Å", "on_the_relaxed_bare_face": "each element's outermost atom lies at a depth of 0.0 Å for Cu and 0.3 Å for Al", "note": "The lattice lengths are the unstrained crystal's, and the bare levels the strained film's.", "bare_work_function_eV": 4.31}, "fit": "2 cells of CuAl₂(211) on 4 of SnSe(010), with [11-3] along [001], in 72.0 Å² and 124 atoms; the film is strained by +1.4% and −3.5% in the plane and +1.1% along its normal", "values": {"electron_barrier_eV": 0.01, "hole_barrier_eV": 0.48, "work_of_separation_J_per_m2": 0.81, "shortest_distance_across_A": 2.56, "interface_dipole_eV": 0.35}, "standard_errors": {"electron_barrier_eV": 0.2, "hole_barrier_eV": 0.2, "interface_dipole_eV": 0.2}, "definitions": {"electron_barrier_eV": "The substrate's conduction edge less the Fermi level.", "hole_barrier_eV": "The Fermi level less the substrate's valence edge.", "work_of_separation_J_per_m2": "The energy to part the interface into two relaxed slabs, with the film still strained.", "shortest_distance_across_A": "The shortest distance between an atom of the substrate and one of the film.", "interface_dipole_eV": "How far joining raises the film's levels against the substrate's, from where a common vacuum level puts them.", "standard_errors": "Rough allowances for tied endings, a field in a slab, charge in r²SCAN's bands or a semimetal's gap on the k-mesh. They aren't statistical, and leave out the method's own error."}, "search": ["the learned potential PET-MAD, with D3's dispersion, relaxed 32 placings, and has a work of separation of 0.95 J/m² for this one", "SnSe ends, before relaxing and in one cell of its face, in SnSe, SnSe at 2.8 Å", "CuAl₂ ends, before relaxing and in one cell of its face, in CuAl, Al₂ at 0.6 Å, CuAl at 1.1 Å, CuAl at 2.4 Å"], "other_endings": [], "bonding": "shortest distance across 2.56 Å (Cu–Se, the film's atom first); contacts within 1.17 times their covalent radii and 0.7 Å of both atoms' shortest: Cu–Se 2.8 per nm² at 2.56–2.64 Å, Al–Se 1.4 per nm² at 2.70 Å, Cu–Sn 2.8 per nm² at 2.77–3.01 Å, Al–Sn 4.2 per nm² at 2.95–2.99 Å", "structure": {"cell_A": [[-8.457, 0.0, 0.0], [-4.228, -8.51, 0.0], [0.0, 0.0, 48.0]], "symbols": "Sn Se Se Sn Sn Se Se Sn Sn Se Se Sn Sn Se Se Sn Sn Se Se Sn Sn Se Se Sn Sn Se Se Sn Sn Se Se Sn Sn Se Se Sn Sn Se Se Sn Sn Se Se Sn Sn Se Se Sn Sn Se Se Sn Sn Se Se Sn Sn Se Se Sn Sn Se Se Sn Cu Al Al Al Al Cu Cu Al Al Al Al Cu Cu Al Al Al Al Cu Cu Al Al Al Al Cu Cu Al Al Al Al Cu Cu Al Al Al Al Cu Cu Al Al Al Al Cu Cu Al Al Al Al Cu Cu Al Al Al Al Cu Cu Al Al Al Al Cu", "substrate_atoms": 64, "positions_from_the_learned_potential_A": [[-7.54, -4.42, 7.34], [-5.26, -2.2, 7.59], [-7.38, -4.33, 10.04], [-5.44, -2.32, 10.29], [-7.4, -2.13, 13.28], [-5.29, -4.26, 13.52], [-7.4, -2.13, 15.98], [-5.29, -4.26, 16.23], [-7.4, -4.26, 19.15], [-5.29, -2.13, 19.39], [-7.4, -4.26, 21.85], [-5.29, -2.13, 22.1], [-7.37, -1.6, 24.96], [-9.5, -8.26, 25.28], [-7.39, -1.87, 27.8], [-5.25, -3.88, 28.05], [-3.31, -4.42, 7.34], [-9.49, -2.2, 7.59], [-3.16, -4.33, 10.04], [-1.21, -2.32, 10.29], [-3.17, -2.13, 13.28], [-9.51, -4.26, 13.52], [-3.17, -2.13, 15.98], [-9.51, -4.26, 16.23], [-3.17, -4.26, 19.15], [-1.06, -2.13, 19.39], [-3.17, -4.26, 21.85], [-1.06, -2.13, 22.1], [-3.21, -1.58, 24.92], [-5.29, -8.29, 25.28], [-3.16, -1.94, 27.78], [-9.55, -3.87, 28.03], [-3.31, -0.17, 7.34], [-5.26, -6.45, 7.59], [-3.16, -0.08, 10.04], [-5.44, -6.57, 10.29], [-7.4, -6.38, 13.28], [-1.06, 0.0, 13.52], [-7.4, -6.38, 15.98], [-1.06, 0.0, 16.23], [-3.17, 0.0, 19.15], [-5.29, -6.38, 19.39], [-3.17, 0.0, 21.85], [-5.29, -6.38, 22.1], [-7.35, -5.84, 25.0], [-5.25, -4.01, 25.28], [-7.28, -6.15, 27.92], [-5.21, -8.1, 27.99], [-7.54, -0.17, 7.34], [-9.49, -6.45, 7.59], [-7.38, -0.08, 10.04], [-9.67, -6.57, 10.29], [-3.17, -6.38, 13.28], [-5.29, 0.0, 13.52], [-3.17, -6.38, 15.98], [-5.29, 0.0, 16.23], [-7.4, 0.0, 19.15], [-9.51, -6.38, 19.39], [-7.4, 0.0, 21.85], [-9.51, -6.38, 22.1], [-3.1, -5.86, 24.92], [-9.47, -4.03, 25.24], [-3.18, -6.18, 27.76], [-9.48, -8.18, 28.15], [-8.42, -1.1, 40.66], [-4.22, -1.79, 40.32], [-6.86, -2.94, 40.16], [-3.64, -7.21, 40.21], [-4.18, -4.43, 39.86], [-6.28, -0.59, 39.64], [-6.29, -4.52, 38.34], [-8.37, -0.92, 38.17], [-2.7, -2.26, 37.84], [-5.6, -2.19, 37.72], [-10.51, -7.75, 37.42], [-4.17, -4.2, 37.21], [-2.07, -3.86, 36.02], [-6.3, -4.54, 35.83], [-6.98, -1.6, 35.51], [-3.53, -5.79, 35.39], [-4.18, -2.86, 35.07], [-10.56, -7.78, 34.87], [-6.3, -3.2, 33.68], [-2.06, -3.92, 33.48], [-4.92, -5.22, 33.18], [-5.62, -0.9, 33.11], [-8.39, -2.23, 32.67], [-4.16, -2.87, 32.53], [-2.01, -2.61, 31.31], [-6.19, -3.02, 31.11], [-7.07, -0.31, 30.97], [-3.51, -4.55, 30.88], [-3.99, -1.55, 30.31], [-8.32, -2.31, 30.13], [-10.53, -5.36, 40.66], [-6.33, -6.04, 40.32], [-8.97, -7.2, 40.16], [-1.53, -2.95, 40.21], [-2.07, -0.18, 39.86], [-8.39, -4.84, 39.64], [-4.18, -0.26, 38.34], [-10.48, -5.17, 38.17], [-4.82, -6.52, 37.84], [-7.71, -6.45, 37.72], [-8.4, -3.49, 37.42], [-6.28, -8.46, 37.21], [-4.18, -8.12, 36.02], [-4.19, -0.29, 35.83], [-9.09, -5.85, 35.51], [-1.41, -1.53, 35.39], [-6.33, -7.11, 35.06], [-8.42, -3.52, 34.87], [-8.47, -7.46, 33.69], [-4.26, -8.17, 33.48], [-2.78, -0.96, 33.18], [-7.74, -5.15, 33.13], [-10.65, -6.5, 32.69], [-6.39, -7.15, 32.48], [-4.34, -6.8, 31.27], [-8.54, -7.5, 31.15], [-9.14, -4.68, 30.9], [-1.44, -0.31, 30.78], [-6.5, -5.64, 30.47], [-10.63, -6.55, 30.12]], "relaxed_positions_A": [[-7.54, -4.42, 7.34], [-5.26, -2.2, 7.59], [-7.38, -4.33, 10.04], [-5.44, -2.32, 10.29], [-7.4, -2.13, 13.28], [-5.29, -4.26, 13.52], [-7.4, -2.13, 15.98], [-5.29, -4.26, 16.23], [-7.4, -4.26, 19.15], [-5.29, -2.13, 19.39], [-7.4, -4.26, 21.85], [-5.29, -2.13, 22.1], [-7.33, -1.67, 24.98], [-9.48, -8.34, 25.39], [-7.43, -1.94, 27.81], [-5.18, -3.93, 28.03], [-3.31, -4.42, 7.34], [-9.49, -2.2, 7.59], [-3.16, -4.33, 10.04], [-1.21, -2.32, 10.29], [-3.17, -2.13, 13.28], [-9.51, -4.26, 13.52], [-3.17, -2.13, 15.98], [-9.51, -4.26, 16.23], [-3.17, -4.26, 19.15], [-1.06, -2.13, 19.39], [-3.17, -4.26, 21.85], [-1.06, -2.13, 22.1], [-3.21, -1.67, 24.93], [-5.28, -8.34, 25.24], [-3.06, -2.04, 27.71], [-9.49, -3.94, 27.98], [-3.31, -0.17, 7.34], [-5.26, -6.45, 7.59], [-3.16, -0.08, 10.04], [-5.44, -6.57, 10.29], [-7.4, -6.38, 13.28], [-1.06, 0.0, 13.52], [-7.4, -6.38, 15.98], [-1.06, 0.0, 16.23], [-3.17, 0.0, 19.15], [-5.29, -6.38, 19.39], [-3.17, 0.0, 21.85], [-5.29, -6.38, 22.1], [-7.35, -5.94, 25.03], [-5.27, -4.07, 25.25], [-7.26, -6.22, 27.96], [-5.21, -8.2, 27.95], [-7.54, -0.17, 7.34], [-9.49, -6.45, 7.59], [-7.38, -0.08, 10.04], [-9.67, -6.57, 10.29], [-3.17, -6.38, 13.28], [-5.29, 0.0, 13.52], [-3.17, -6.38, 15.98], [-5.29, 0.0, 16.23], [-7.4, 0.0, 19.15], [-9.51, -6.38, 19.39], [-7.4, 0.0, 21.85], [-9.51, -6.38, 22.1], [-3.13, -5.96, 24.93], [-9.46, -4.13, 25.23], [-3.24, -6.18, 27.72], [-9.47, -8.2, 28.34], [-8.37, -1.12, 40.72], [-4.16, -1.8, 40.38], [-6.81, -2.96, 40.22], [-3.59, -7.22, 40.26], [-4.13, -4.45, 39.92], [-6.23, -0.6, 39.7], [-6.24, -4.53, 38.4], [-8.32, -0.93, 38.23], [-2.65, -2.28, 37.9], [-5.55, -2.21, 37.78], [-10.46, -7.76, 37.48], [-4.12, -4.21, 37.27], [-2.02, -3.87, 36.08], [-6.25, -4.55, 35.89], [-6.93, -1.61, 35.57], [-3.47, -5.8, 35.45], [-4.16, -2.87, 35.11], [-10.51, -7.79, 34.92], [-6.3, -3.2, 33.71], [-2.06, -3.9, 33.52], [-4.9, -5.2, 33.23], [-5.61, -0.89, 33.13], [-8.41, -2.21, 32.72], [-4.15, -2.86, 32.59], [-2.04, -2.57, 31.34], [-6.21, -3.01, 31.15], [-7.07, -0.26, 30.98], [-3.63, -4.49, 30.82], [-4.04, -1.53, 30.35], [-8.34, -2.25, 30.18], [-10.48, -5.37, 40.72], [-6.28, -6.06, 40.38], [-8.92, -7.21, 40.22], [-1.47, -2.97, 40.26], [-2.02, -0.19, 39.92], [-8.34, -4.85, 39.7], [-4.13, -0.28, 38.4], [-10.43, -5.18, 38.23], [-4.77, -6.53, 37.9], [-7.66, -6.46, 37.78], [-8.34, -3.51, 37.48], [-6.23, -8.47, 37.27], [-4.13, -8.13, 36.08], [-4.13, -0.3, 35.89], [-9.04, -5.87, 35.57], [-1.36, -1.55, 35.45], [-6.29, -7.13, 35.1], [-8.39, -3.53, 34.92], [-8.44, -7.46, 33.74], [-4.25, -8.14, 33.53], [-2.73, -0.95, 33.25], [-7.79, -5.14, 33.14], [-10.65, -6.47, 32.75], [-6.39, -7.12, 32.53], [-4.35, -6.77, 31.32], [-8.58, -7.46, 31.2], [-9.21, -4.61, 30.88], [-1.48, -0.27, 30.79], [-6.55, -5.63, 30.5], [-10.69, -6.49, 30.14]], "largest_force_eV_per_A": 0.047}, "notes_on_the_results": {"warnings": ["The Fermi level has reached r²SCAN's own conduction band, whose carriers hold it back, so the barriers are less sure. The edges are read just behind the relaxed atoms."]}, "run_times": ["structure search with the learned potential PET-MAD and D3 (124 atoms): 122 s on 16 vCPUs (Intel Xeon).", "r²SCAN+rVV10 potentials and edges of a bulk crystal in our DFT code (4 atoms): 6 s on 16 vCPUs (AMD EPYC).", "HSE06 band edges of a bulk crystal in our DFT code (4 atoms): 9 s on 16 vCPUs (AMD EPYC).", "r²SCAN+rVV10 relaxation of a slab in our DFT code, 3 runs (60 to 124 atoms): 88 to 376 s each on 16 vCPUs (Intel Xeon).", "r²SCAN+rVV10 single point of a slab in our DFT code, 3 runs (60 to 124 atoms): 74 to 497 s each on 16 vCPUs (Intel Xeon)."]}